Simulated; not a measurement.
{"material": "amorphous Sr₄₈Si₄₃Y₉ oxynitride with 20% N", "family": "silicate, aluminate and oxynitride glasses", "design": {"Al": 0, "Mg": 0, "Sr": 48, "La": 0, "Y": 9, "Sc": 0, "Ta": 0, "Ti": 0, "nitrogen": 20}, "nominal_atomic_percent": {"Sr": 20.5, "Si": 18.37, "Y": 3.85, "O": 45.83, "N": 11.46}, "method": "One small cell of this glass, which a learned potential quenched from the melt. r²SCAN in the DFT code relaxed the atoms without spin, in a cell whose volume the potential had set, and HSE06 was run on the result. A gap lies between a cell's highest filled and lowest empty levels at Γ, so tail and defect states count. The formation energy is from the elements' crystals and O₂ and N₂ molecules, with no correction. The quench is many orders of magnitude faster than any real melt's, and the glass has no hydrogen or pores, so a deposited film may be denser or lighter. This composition may crystallise, unmix or lose nitrogen when it is really melted.", "check_against_measurements": "None of these values has been checked against measurements.", "atoms_in_the_cell": {"N": 9, "O": 36, "Si": 14, "Sr": 17, "Y": 3}, "shows_crystalline_order": false, "formation_energy_ev_per_atom": -2.816, "r2scan_gap_ev": 2.944, "hse06_gap_ev": 3.746, "relaxation": {"converged": true, "steps": 9, "energy_change_ev": -0.115, "largest_force_left_ev_per_angstrom": 0.028}, "structure_from_the_learned_potential": {"cubic_cell_side_angstrom": 10.643, "positions_angstrom": {"N": [[1.225, 7.55, 9.111], [7.671, 2.351, 0.922], [2.048, 3.038, 7.344], [7.512, 5.14, 8.597], [6.703, 2.443, 8.839], [5.72, 4.346, 0.165], [2.627, 6.88, 6.8], [5.971, 3.592, 2.918], [7.022, 1.986, 4.989]], "O": [[2.147, 4.594, 1.802], [2.963, 0.133, 1.882], [10.565, 5.029, 0.23], [7.803, 5.09, 1.667], [1.873, 4.812, 5.294], [7.573, 8.247, 2.245], [10.516, 4.852, 7.102], [0.381, 2.671, 1.528], [1.352, 7.162, 4.22], [5.527, 0.711, 10.612], [8.813, 0.409, 6.293], [9.516, 8.376, 3.966], [6.248, 10.414, 6.541], [4.49, 7.828, 0.475], [0.355, 9.921, 10.359], [4.083, 9.212, 3.718], [4.364, 2.721, 5.035], [9.326, 10.432, 2.354], [0.167, 1.905, 9.022], [7.377, 9.993, 4.191], [9.423, 7.671, 10.266], [4.886, 1.063, 3.249], [2.32, 0.51, 4.404], [4.815, 4.308, 8.365], [0.984, 7.882, 1.206], [0.165, 2.812, 5.372], [9.072, 5.444, 4.23], [3.877, 6.328, 4.44], [6.383, 6.256, 6.14], [8.07, 0.326, 9.917], [8.689, 7.074, 7.286], [1.947, 3.655, 10.071], [2.884, 1.414, 9.319], [2.742, 9.477, 7.625], [0.413, 8.627, 6.679], [6.351, 7.68, 8.337]], "Si": [[3.55, 0.07, 3.423], [7.152, 6.473, 7.561], [2.423, 6.419, 5.189], [0.326, 8.294, 10.383], [0.961, 3.861, 6.368], [1.734, 8.154, 7.556], [6.229, 4.053, 9.185], [5.64, 2.381, 4.059], [7.357, 0.404, 5.504], [1.71, 2.462, 8.893], [8.45, 9.3, 3.161], [6.938, 1.49, 10.238], [1.024, 3.991, 0.782], [6.794, 3.793, 1.393]], "Sr": [[8.875, 3.091, 3.468], [3.35, 5.945, 9.421], [5.689, 9.733, 1.737], [6.725, 6.831, 0.079], [8.632, 2.784, 7.26], [9.741, 6.48, 2.067], [8.211, 9.421, 8.107], [6.73, 6.024, 3.731], [0.895, 9.466, 3.068], [2.122, 2.9, 3.723], [4.461, 4.726, 6.15], [0.829, 0.468, 6.557], [4.756, 8.484, 6.151], [3.084, 6.897, 2.211], [4.022, 2.457, 0.718], [4.652, 1.607, 7.484], [2.984, 9.786, 10.128]], "Y": [[9.87, 5.903, 8.955], [9.789, 1.034, 0.407], [10.042, 6.862, 5.504]]}}, "structure_relaxed_by_dft": {"cubic_cell_side_angstrom": 10.643, "positions_angstrom": {"N": [[1.275, 7.551, 9.131], [7.705, 2.379, 0.871], [2.052, 3.06, 7.337], [7.507, 5.142, 8.619], [6.66, 2.445, 8.813], [5.715, 4.343, 0.162], [2.621, 6.943, 6.754], [6.018, 3.569, 2.904], [7.048, 1.971, 4.972]], "O": [[2.139, 4.615, 1.809], [2.945, 0.132, 1.883], [10.537, 4.981, 0.253], [7.797, 5.108, 1.675], [1.826, 4.84, 5.273], [7.585, 8.23, 2.241], [10.508, 4.861, 7.09], [0.411, 2.652, 1.548], [1.324, 7.174, 4.194], [5.546, 0.705, 10.61], [8.827, 0.408, 6.29], [9.516, 8.375, 3.989], [6.264, 10.401, 6.53], [4.492, 7.823, 0.498], [0.348, 9.914, 10.325], [4.073, 9.215, 3.713], [4.407, 2.75, 5.059], [9.328, 10.401, 2.333], [0.152, 1.977, 9.035], [7.385, 9.992, 4.174], [9.442, 7.643, 10.255], [4.863, 1.08, 3.252], [2.33, 0.52, 4.415], [4.822, 4.363, 8.375], [0.98, 7.891, 1.205], [0.17, 2.814, 5.371], [9.056, 5.421, 4.255], [3.851, 6.327, 4.418], [6.34, 6.215, 6.164], [8.086, 0.333, 9.855], [8.67, 7.051, 7.256], [1.966, 3.662, 10.093], [2.864, 1.425, 9.309], [2.747, 9.488, 7.654], [0.392, 8.659, 6.732], [6.367, 7.679, 8.34]], "Si": [[3.54, 0.067, 3.414], [7.139, 6.46, 7.563], [2.405, 6.455, 5.161], [0.335, 8.285, 10.376], [0.953, 3.873, 6.361], [1.727, 8.174, 7.569], [6.218, 4.058, 9.183], [5.654, 2.386, 4.058], [7.375, 0.396, 5.5], [1.707, 2.493, 8.89], [8.46, 9.28, 3.159], [6.955, 1.491, 10.208], [1.027, 3.979, 0.803], [6.816, 3.804, 1.372]], "Sr": [[8.884, 3.048, 3.449], [3.346, 5.923, 9.489], [5.711, 9.742, 1.759], [6.73, 6.855, 0.076], [8.602, 2.791, 7.252], [9.737, 6.462, 2.083], [8.287, 9.39, 8.083], [6.724, 5.959, 3.765], [0.882, 9.479, 3.066], [2.162, 2.92, 3.731], [4.354, 4.737, 6.211], [0.843, 0.462, 6.543], [4.765, 8.465, 6.176], [3.069, 6.937, 2.209], [4.018, 2.437, 0.714], [4.654, 1.569, 7.482], [3.015, 9.783, 10.139]], "Y": [[9.829, 5.849, 8.984], [9.793, 1.041, 0.364], [10.035, 6.834, 5.52]]}}, "run_times": ["a learned potential's quench at 7 K/ps in LAMMPS, 4 melts to a run, 4 runs (396 to 400 atoms): 2,605 to 2,645 s each on 4 vCPUs (AMD EPYC).", "a learned potential's quench of 6 small cells in LAMMPS (80 atoms): 163 s on 4 vCPUs (AMD EPYC).", "r²SCAN relaxation, 6 runs (77 to 80 atoms): 28 to 72 s each on 16 vCPUs (AMD EPYC, Intel Xeon).", "r²SCAN single point, 6 runs (77 to 80 atoms): 7 to 14 s each on 16 vCPUs (AMD EPYC, Intel Xeon).", "HSE06 single point, 6 runs (77 to 80 atoms): 18 to 27 s each on 16 vCPUs (Intel Xeon)."]}